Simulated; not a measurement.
{"material": "R-3 CaMgC₂O₆(10-11) on R-3 ZnPtF₆(01-12)", "family": "junctions of semiconductors and insulators", "design": {"substrate": "ZnPtF6", "film": "CaMgC2O6", "fit": 1}, "method": "One abrupt interface between two stoichiometric slabs in vacuum, at 0 K, with the film strained to the substrate. Indices are on the axes of each space group's standard setting. Each crystal was relaxed beforehand in r²SCAN+rVV10 in VASP. The learned potential PET-MAD ranked its faces and endings, and with D3 chose the arrangement, and but for magnetic metals and some other magnets set the film's thinning and inner displacements and each slab's far face, which DFT holds as they are. r²SCAN+rVV10 in our DFT code (PAW, 480 eV, dipole correction) relaxed up to 6 Å on each side of the interface, and the same atoms of each slab alone, for up to three pairs of endings. The values are those of the pair with the highest work of separation less the cost of its two cuts, which is the potential's less what the bare slabs gain in DFT. Band edges are those of the unstrained bulk crystals in HSE06, plus any spin–orbit shift from r²SCAN in VASP, lined up by the atoms' potentials in each slab's middle, and followed to the interface along any field there.", "check_against_measurements": {"summary": "The valence offsets were compared with published measurements on 103 pairs, whatever face was measured, and the conduction offsets on 40, many of them derived from measured gaps. They were 0.91 and 0.93 eV off (root mean square). Half of the valence offsets were within 0.38 eV, but 19 missed by over 1 eV, and the worst by 3.9 eV. Sorted afterwards, those with a face that is said to be made neutral by a partly filled plane, or with a warning of a field, did no better than predicting no change, and those with a gap of over 6 eV were about 1.2 eV off. The work and the dipole are unchecked. About a fifth of the library was added after this comparison: most of its magnets, ordered alloys and semimetals, every crystal of over 24 atoms, and those with Pr, Nd or a noble gas.", "properties": {"valence offset": {"bar": "missed, with a mean error in a change of 0.92 eV, against a bar of 0.35 and 1.76 for predicting no change", "least_change_taken_as_resolved": "0.95 eV"}, "conduction offset": {"bar": "missed, with a mean error in a change of 0.70 eV, against a bar of 0.35 and 1.42 for predicting no change", "least_change_taken_as_resolved": "0.95 eV"}}}, "known_limit": "Our DFT code often warns that a k-mesh, which is shifted off Γ, lacks the crystal's symmetry. For 107 bulk crystals with that warning, the HSE06 gaps were within 0.1 eV of VASP's. Its effect on the slabs is untested.", "warnings": ["Nothing tests how far the two crystals would react in time, or whether this interface could be grown. Other faces, endings or oxygen contents can give very different values."], "caution": "Some of these results are doubtful; see the notes after them.", "substrate": {"formula": "ZnPtF6", "space_group": "R-3", "lattice_lengths_A": [4.885, 4.885, 13.763], "face": "(01-12)", "cells_in_the_ending": 1, "outer_planes_before_relaxing": "F, F₂ at 1.2 Å, ZnPt at 1.8 Å, F₂ at 2.4 Å (the cut goes through a plane of F₂, and leaves it partly filled, with F)", "on_the_relaxed_bare_face": "each element's outermost atom lies at a depth of 0.0 Å for F, 1.7 Å for Pt and 1.9 Å for Zn", "hse06_gap_eV": 4.27, "r2scan_rvv10_gap_without_spin_orbit_coupling_eV": 2.73, "spin_orbit_coupling_included": true, "bare_ionisation_energy_eV": 10.17, "bare_electron_affinity_eV": 5.9}, "film": {"formula": "CaMgC2O6", "space_group": "R-3", "lattice_lengths_A": [4.799, 4.799, 15.788], "face": "(10-11)", "cells_in_the_ending": 2, "outer_planes_before_relaxing": "CaO₂, C₂O₂ at 1.2 Å, Mg₂O₄ at 2.2 Å", "on_the_relaxed_bare_face": "each element's outermost atom lies at a depth of 0.0 Å for O, 0.3 Å for Ca, 0.9 Å for C and 2.0 Å for Mg", "note": "The lattice lengths are the unstrained crystal's, and the bare levels the strained film's.", "hse06_gap_eV": 7.2, "r2scan_rvv10_gap_without_spin_orbit_coupling_eV": 5.84, "spin_orbit_coupling_included": false, "bare_ionisation_energy_eV": 7.44, "bare_electron_affinity_eV": 0.24}, "fit": "2 cells of CaMgC₂O₆(10-11) on 2 of ZnPtF₆(01-12), with [1-210] along [2-1-10], in 52.6 Å² and 180 atoms; the film is strained by +1.8% and −1.0% in the plane and +0.1% along its normal", "values": {"valence_offset_eV": 0.97, "conduction_offset_eV": 3.9, "work_of_separation_J_per_m2": 0.69, "shortest_distance_across_A": 1.97, "interface_dipole_eV": -1.76, "alignment": "staggered (type II), with the lower conduction edge in ZnPtF₆ and the higher valence edge in CaMgC₂O₆"}, "standard_errors": {}, "definitions": {"valence_offset_eV": "The film's valence edge less the substrate's.", "conduction_offset_eV": "The film's conduction edge less the substrate's.", "work_of_separation_J_per_m2": "The energy to part the interface into two relaxed slabs, with the film still strained.", "shortest_distance_across_A": "The shortest distance between an atom of the substrate and one of the film.", "interface_dipole_eV": "How far joining raises the film's levels against the substrate's, from where a common vacuum level puts them."}, "search": ["the learned potential PET-MAD, with D3's dispersion, relaxed 32 placings, and has a work of separation of 0.77 J/m² for this one", "ZnPtF₆ ends, before relaxing and in one cell of its face, in F, F₂ at 1.2 Å, ZnPt at 1.8 Å, F₂ at 2.4 Å (the cut goes through a plane of F₂, and leaves it partly filled, with F)", "CaMgC₂O₆(10-11) is made neutral by a partly filled outer plane, and ends, before relaxing and in 2 cells of its face, in CaO₂, C₂O₂ at 1.2 Å, Mg₂O₄ at 2.2 Å"], "other_endings": [], "bonding": "shortest distance across 1.97 Å (O–Zn, the film's atom first); contacts within 1.17 times their covalent radii and 0.7 Å of both atoms' shortest: O–Zn 3.8 per nm² at 1.97–2.01 Å, Mg–F 1.9 per nm² at 2.27 Å, Ca–F 5.7 per nm² at 2.39–2.51 Å", "structure": {"cell_A": [[4.885, 0.0, 0.0], [0.0, 10.77, 0.0], [0.0, 0.0, 51.84]], "symbols": "F F F Zn Pt F F F F F F Zn Pt F F F F F F Zn Pt F F F F F F Zn Pt F F F F F F Zn Pt F F F F F F Zn Pt F F F F F F Zn Pt F F F F F F Zn Pt F F F F F F Zn Pt F F F F F F Zn Pt F F F O O Ca C C O O O O Mg Mg O O O O C C O O Ca Ca O O C C O O O O Mg Mg O O O O C C O O Ca Ca O O C C O O O O Mg Mg O O O O C C O O Ca Ca O O C C O O O O Mg Mg O O O O C C O O Ca Ca O O C C O O O O Mg Mg O O O O C C Ca O O", "substrate_atoms": 80, "positions_from_the_learned_potential_A": [[3.17, 4.91, 6.79], [0.87, 0.3, 7.96], [1.58, 3.0, 7.94], [0.08, 1.94, 8.7], [2.44, 4.66, 8.51], [3.28, 0.95, 9.07], [4.01, 3.64, 9.04], [1.68, 4.38, 10.34], [0.84, 1.69, 10.49], [3.33, 2.42, 11.61], [4.09, 5.15, 11.63], [2.43, 4.13, 12.19], [0.01, 1.43, 12.23], [0.8, 3.12, 12.79], [1.59, 0.46, 12.8], [4.09, 1.19, 13.98], [3.23, 3.89, 14.05], [0.85, 4.62, 15.22], [1.64, 1.96, 15.24], [0.0, 0.95, 15.82], [2.44, 3.65, 15.82], [3.24, 5.33, 16.39], [4.03, 2.68, 16.41], [1.65, 3.4, 17.58], [0.79, 0.72, 17.65], [3.3, 1.45, 18.83], [4.09, 4.18, 18.84], [2.44, 3.15, 19.41], [0.01, 0.48, 19.43], [0.81, 2.15, 20.02], [1.57, 4.87, 20.02], [4.19, 0.25, 21.25], [3.15, 2.86, 21.3], [0.87, 3.51, 22.5], [1.65, 0.98, 22.7], [4.86, 10.72, 23.24], [2.5, 2.65, 23.13], [3.27, 4.43, 23.53], [4.11, 1.76, 23.75], [1.97, 2.49, 25.01], [3.17, 10.29, 6.79], [0.87, 5.69, 7.96], [1.58, 8.38, 7.94], [0.08, 7.33, 8.7], [2.44, 10.05, 8.51], [3.28, 6.34, 9.07], [4.01, 9.02, 9.04], [1.68, 9.76, 10.34], [0.84, 7.07, 10.49], [3.33, 7.8, 11.61], [4.09, 10.53, 11.63], [2.43, 9.52, 12.19], [0.01, 6.82, 12.23], [0.8, 8.5, 12.79], [1.59, 5.85, 12.8], [4.09, 6.57, 13.98], [3.23, 9.28, 14.05], [0.85, 10.0, 15.22], [1.64, 7.35, 15.24], [0.0, 6.34, 15.82], [2.44, 9.03, 15.82], [3.24, 10.72, 16.39], [4.03, 8.06, 16.41], [1.65, 8.79, 17.58], [0.79, 6.11, 17.65], [3.3, 6.83, 18.83], [4.09, 9.56, 18.84], [2.43, 8.58, 19.36], [4.88, 5.86, 19.41], [0.81, 7.53, 19.99], [1.6, 10.29, 20.02], [4.1, 5.6, 21.18], [3.22, 8.27, 21.16], [0.78, 9.04, 22.35], [1.7, 6.33, 22.39], [0.12, 5.29, 22.9], [2.38, 8.09, 22.88], [3.05, 9.82, 23.3], [3.96, 7.1, 23.59], [1.66, 7.88, 24.7], [2.37, 4.7, 44.65], [0.63, 7.53, 45.05], [3.29, 6.76, 44.7], [3.15, 3.91, 43.97], [0.95, 8.35, 44.12], [4.38, 3.8, 44.23], [2.2, 8.68, 44.02], [2.6, 3.34, 42.95], [0.09, 8.76, 43.25], [0.92, 4.49, 43.01], [3.29, 9.96, 42.87], [4.34, 6.07, 42.78], [1.73, 0.43, 42.9], [2.17, 6.16, 42.25], [4.51, 0.61, 42.17], [3.41, 6.17, 41.89], [0.9, 0.63, 41.97], [0.26, 3.79, 41.18], [2.75, 9.06, 41.14], [0.81, 7.69, 41.02], [3.27, 2.27, 41.04], [3.76, 6.36, 40.69], [1.32, 0.92, 40.77], [0.78, 4.02, 40.02], [3.24, 9.36, 39.99], [2.06, 4.05, 39.89], [4.52, 9.4, 39.85], [0.01, 4.19, 39.0], [2.45, 9.57, 39.0], [3.25, 5.48, 38.97], [0.81, 0.1, 38.97], [1.6, 6.77, 38.95], [4.05, 1.39, 38.95], [4.43, 6.97, 38.1], [1.98, 1.58, 38.1], [0.82, 6.98, 37.94], [3.26, 1.59, 37.94], [2.73, 4.75, 37.14], [0.29, 10.13, 37.14], [3.25, 8.7, 36.96], [0.81, 3.31, 36.96], [1.33, 7.25, 36.79], [3.78, 1.87, 36.79], [3.24, 5.02, 35.98], [0.8, 10.41, 35.98], [4.52, 5.04, 35.82], [2.08, 10.43, 35.82], [2.45, 5.24, 34.98], [0.01, 10.62, 34.98], [0.81, 6.53, 34.95], [3.25, 1.14, 34.95], [4.05, 7.82, 34.92], [1.6, 2.43, 34.92], [1.98, 8.01, 34.07], [4.43, 2.63, 34.07], [3.26, 8.03, 33.92], [0.82, 2.64, 33.92], [0.29, 5.79, 33.11], [2.73, 0.41, 33.11], [0.81, 9.74, 32.94], [3.25, 4.36, 32.94], [3.78, 8.3, 32.77], [1.33, 2.91, 32.77], [0.8, 6.07, 31.96], [3.24, 0.68, 31.96], [2.08, 6.09, 31.8], [4.52, 0.7, 31.8], [0.01, 6.28, 30.96], [2.45, 0.9, 30.96], [3.25, 7.57, 30.93], [0.81, 2.19, 30.93], [1.6, 8.87, 30.9], [4.05, 3.48, 30.9], [4.48, 8.97, 29.95], [1.97, 3.66, 30.09], [0.88, 9.08, 29.85], [3.24, 3.63, 29.89], [2.68, 6.7, 29.18], [0.21, 1.35, 29.25], [3.32, 10.74, 28.8], [0.69, 5.31, 28.89], [1.44, 9.43, 28.76], [3.71, 3.8, 28.72], [2.97, 6.86, 27.94], [0.59, 1.52, 28.03], [4.1, 6.5, 27.47], [1.84, 1.6, 27.79], [2.05, 7.25, 27.12], [4.58, 1.52, 27.12], [1.29, 9.07, 26.59], [3.03, 2.81, 26.83], [4.24, 9.31, 27.08], [1.48, 4.4, 26.75], [2.7, 10.31, 25.87], [4.27, 4.08, 25.99], [3.89, 9.92, 25.99], [0.55, 4.53, 25.86], [2.98, 5.97, 25.39], [4.85, 10.07, 25.13], [0.81, 5.26, 24.82]], "relaxed_positions_A": [[3.17, 4.91, 6.79], [0.87, 0.3, 7.96], [1.58, 3.0, 7.94], [0.08, 1.94, 8.7], [2.44, 4.66, 8.51], [3.28, 0.95, 9.07], [4.01, 3.64, 9.04], [1.68, 4.38, 10.34], [0.84, 1.69, 10.49], [3.33, 2.42, 11.61], [4.09, 5.15, 11.63], [2.43, 4.13, 12.19], [0.01, 1.43, 12.23], [0.8, 3.12, 12.79], [1.59, 0.46, 12.8], [4.09, 1.19, 13.98], [3.23, 3.89, 14.05], [0.85, 4.62, 15.22], [1.64, 1.96, 15.24], [0.0, 0.95, 15.82], [2.44, 3.65, 15.82], [3.24, 5.33, 16.39], [4.03, 2.68, 16.41], [1.65, 3.4, 17.58], [0.79, 0.72, 17.65], [3.3, 1.45, 18.83], [4.09, 4.18, 18.84], [2.44, 3.15, 19.42], [0.0, 0.48, 19.43], [0.79, 2.16, 20.0], [1.57, 4.87, 20.0], [4.2, 0.26, 21.23], [3.13, 2.85, 21.3], [0.85, 3.53, 22.49], [1.62, 0.98, 22.71], [4.88, 10.71, 23.33], [2.47, 2.66, 23.13], [3.24, 4.43, 23.51], [4.08, 1.76, 23.72], [1.95, 2.51, 24.99], [3.17, 10.29, 6.79], [0.87, 5.69, 7.96], [1.58, 8.38, 7.94], [0.08, 7.33, 8.7], [2.44, 10.05, 8.51], [3.28, 6.34, 9.07], [4.01, 9.02, 9.04], [1.68, 9.76, 10.34], [0.84, 7.07, 10.49], [3.33, 7.8, 11.61], [4.09, 10.53, 11.63], [2.43, 9.52, 12.19], [0.01, 6.82, 12.23], [0.8, 8.5, 12.79], [1.59, 5.85, 12.8], [4.09, 6.57, 13.98], [3.23, 9.28, 14.05], [0.85, 10.0, 15.22], [1.64, 7.35, 15.24], [0.0, 6.34, 15.82], [2.44, 9.03, 15.82], [3.24, 10.72, 16.39], [4.03, 8.06, 16.41], [1.65, 8.79, 17.58], [0.79, 6.11, 17.65], [3.3, 6.83, 18.83], [4.09, 9.56, 18.84], [2.43, 8.58, 19.36], [4.88, 5.86, 19.4], [0.8, 7.53, 19.97], [1.59, 10.29, 20.0], [4.12, 5.58, 21.18], [3.23, 8.27, 21.13], [0.79, 9.06, 22.34], [1.66, 6.35, 22.37], [0.11, 5.29, 22.95], [2.38, 8.09, 22.85], [3.08, 9.81, 23.25], [3.94, 7.09, 23.54], [1.66, 7.86, 24.64], [2.34, 4.74, 44.68], [0.6, 7.58, 45.08], [3.26, 6.81, 44.74], [3.12, 3.96, 44.0], [0.93, 8.39, 44.15], [4.35, 3.84, 44.27], [2.18, 8.72, 44.05], [2.57, 3.38, 42.98], [0.06, 8.8, 43.29], [0.89, 4.53, 43.05], [3.27, 10.0, 42.91], [4.31, 6.11, 42.81], [1.7, 0.47, 42.93], [2.14, 6.2, 42.29], [4.48, 0.65, 42.2], [3.38, 6.21, 41.92], [0.88, 0.67, 42.0], [0.23, 3.84, 41.21], [2.72, 9.1, 41.18], [0.78, 7.73, 41.05], [3.24, 2.31, 41.07], [3.73, 6.4, 40.72], [1.3, 0.96, 40.81], [0.75, 4.06, 40.06], [3.21, 9.4, 40.02], [2.03, 4.09, 39.93], [4.49, 9.44, 39.89], [-0.02, 4.23, 39.03], [2.43, 9.61, 39.03], [3.22, 5.52, 39.01], [0.78, 0.14, 39.01], [1.58, 6.81, 38.98], [4.02, 1.43, 38.98], [4.4, 7.01, 38.13], [1.96, 1.62, 38.13], [0.79, 7.02, 37.97], [3.24, 1.63, 37.97], [2.7, 4.79, 37.17], [0.26, 10.17, 37.17], [3.22, 8.74, 36.99], [0.78, 3.35, 36.99], [1.31, 7.29, 36.82], [3.75, 1.91, 36.82], [3.21, 5.06, 36.01], [0.77, 10.45, 36.01], [4.49, 5.08, 35.86], [2.05, 10.47, 35.86], [2.43, 5.28, 35.01], [-0.02, 10.66, 35.01], [0.78, 6.57, 34.98], [3.22, 1.18, 34.98], [4.02, 7.86, 34.95], [1.58, 2.47, 34.95], [1.96, 8.05, 34.11], [4.4, 2.67, 34.11], [3.24, 8.07, 33.95], [0.79, 2.68, 33.95], [0.26, 5.83, 33.14], [2.7, 0.45, 33.14], [0.78, 9.78, 32.97], [3.22, 4.4, 32.97], [3.75, 8.34, 32.8], [1.31, 2.96, 32.8], [0.77, 6.11, 31.99], [3.21, 0.73, 31.99], [2.05, 6.13, 31.83], [4.49, 0.74, 31.83], [-0.02, 6.32, 30.99], [2.43, 0.94, 30.99], [3.22, 7.62, 30.96], [0.78, 2.23, 30.96], [1.58, 8.91, 30.93], [4.02, 3.52, 30.93], [4.45, 9.01, 29.97], [1.94, 3.69, 30.1], [0.85, 9.12, 29.89], [3.22, 3.67, 29.93], [2.65, 6.76, 29.18], [0.21, 1.4, 29.26], [3.29, 10.81, 28.94], [0.66, 5.37, 28.96], [1.42, 9.48, 28.79], [3.7, 3.86, 28.75], [2.95, 6.92, 27.95], [0.58, 1.56, 28.04], [4.08, 6.55, 27.48], [1.85, 1.59, 27.78], [2.04, 7.32, 27.12], [4.58, 1.59, 27.13], [1.23, 9.15, 26.73], [3.03, 2.89, 26.95], [4.17, 9.43, 27.15], [1.46, 4.43, 26.76], [2.64, 10.27, 25.79], [4.24, 4.13, 26.0], [3.83, 9.94, 26.01], [0.53, 4.56, 25.87], [2.95, 6.02, 25.44], [4.83, 10.04, 25.17], [0.82, 5.29, 24.82]], "largest_force_eV_per_A": 0.12}, "notes_on_the_results": {"warnings": ["ZnPtF₆'s bare levels, and so the dipole, are those of its partly filled plane, and may be far from a real surface's. So may the line-up, where the crystals hardly bond.", "CaMgC₂O₆'s bare levels, and so the dipole, are those of its partly filled plane, and may be far from a real surface's. So may the line-up, where the crystals hardly bond.", "The joined cell has rearranged, moving an atom of O in CaMgC₂O₆ by 1.2 Å, and another search could end elsewhere.", "Alone, the slab of CaMgC₂O₆ has rearranged, moving an atom of O by 2.1 Å. Its bare levels are that slab's, and the work is measured against it."]}, "run_times": ["structure search with the learned potential PET-MAD and D3 (180 atoms): 1,095 s on 16 vCPUs (AMD EPYC).", "r²SCAN+rVV10 potentials and edges of a bulk crystal in our DFT code, 2 runs (8 to 10 atoms): 6 to 7 s each on 16 vCPUs (AMD EPYC).", "HSE06 band edges of a bulk crystal in our DFT code, 2 runs (8 to 10 atoms): 7 to 16 s each on 16 vCPUs (Intel Xeon).", "r²SCAN+rVV10 relaxation of a slab in our DFT code, 3 runs (80 to 180 atoms): 102 to 1,290 s each on 16 vCPUs (AMD EPYC, Intel Xeon).", "r²SCAN+rVV10 single point of a slab in our DFT code, 3 runs (80 to 180 atoms): 32 to 139 s each on 16 vCPUs (AMD EPYC, Intel Xeon)."]}